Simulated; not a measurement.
{"formula": "CaV2Ru3", "space_group": "P4/mmm", "property": "orbital make-up of the electronic states", "method": {"name": "r²SCAN, with Löwdin's projections of the states", "program": "our DFT code", "known_error": "In our tests on 61 crystals, our DFT code and VASP agreed within 0.05 eV on a centre and 1 point on a share nine times in ten, but another choice of orbitals often changes a share by 10 to 60% of itself, and typically moves a centre by 0.1 eV, or by 0.3 for an early metal's d and 0.7 for a metal's p."}, "notes": ["Our DFT code projects the states on free atoms' orbitals, made orthogonal by Löwdin's method, and our own script averages over energy, so counts and shares are approximate.", "A shell's centre is the mean energy of the middle 80% of its filled states, over all its element's atoms, and its marks are the means around their 10% and 90% points. Its count includes its share of the bonds, so a formally empty shell has one too.", "Energies are from the Fermi level, and states are counted down to −12 eV, or −17 for V 3d. A shell may have gaps between its marks, so its centre is a mean and needn't be a level. Weight in a distant band can pull a mark far out, and the centre too.", "Densities of states are of both spins, and are converged to about 5%, except beside narrow peaks and in dips. Those at the Fermi level are averaged over about 0.1 eV, so beside a steep edge they take in its tail.", "The rest of the states lies in shells that aren't named, such as most elements' outer s, or in no orbital, as between the atoms. Most metals' empty p shells aren't projected on, so their neighbours' counts and shares take in part of that weight.", "The empty d shell of Ca is projected on for the shares, and not for the counts.", "The d shell of Ca is wide enough to take in part of the neighbours' states, so its weight at the Fermi level can be too high."], "structure": {"cell": {"a": 3.023, "c": 10.121}, "sites": [["Ca", "1a", 0, 0, 0], ["V", "2g", 0, 0, 0.3452], ["Ru", "1d", 0.5, 0.5, 0.5], ["Ru", "2h", 0.5, 0.5, 0.2189]], "relaxed_in": "r²SCAN", "starting_structure": "a guess, made by putting other elements into a known structure and scaling its cell"}, "values": {"filled_shells": {"V 3d": {"electrons_per_atom": 3.8, "centre_eV": -2.91, "lower_mark_eV": -4.7, "upper_mark_eV": -0.9}, "Ru 4d": {"electrons_per_atom": 7.4, "centre_eV": -2.89, "lower_mark_eV": -4.7, "upper_mark_eV": -1.1}}, "states_at_the_fermi_level_per_eV_per_atom": 0.64, "mean_states_per_eV_per_atom_in_ranges_from_the_fermi_level": {"−1.5 to 0 eV": 0.75, "−0.3 to 0 eV": 0.38, "0 to 0.3 eV": 1.33, "0 to 1.5 eV": 1.37}, "shares_at_the_fermi_level_percent": {"V 3d": 43, "Ru 4d": 33, "Ca 3d": 12, "the rest": 12}, "states_at_the_fermi_level_per_eV_per_atom_of_its_element": {"Ca 3d": 0.46, "V 3d": 0.81, "Ru 4d": 0.43}}, "ground_state": {"method": "r²SCAN", "program": "our DFT code", "energy_above_hull_meV_per_atom": 71, "magnetic_order": "none"}, "notes_on_the_results": {"notes": ["Within 1.5 eV of the Fermi level the density of states, per eV and atom and averaged over about 0.1 eV, is highest (1.87) at +0.75 eV. Within 1.5 eV of the Fermi level it is lowest (0.36) at −0.20 eV."]}, "run_times": {"this_property": ["Our DFT code, r²SCAN single point with density of states, 2 runs (6 atoms, 576 k-points, 3,388-point k-mesh for the density of states): 37 to 40 s each on 4 vCPUs (AMD EPYC).", "Of these, the runs added for the analysis of the shells (methods run: r²SCAN) used 2.7 vCPU-minutes.", "Of these, the runs added for the analysis of the Fermi level (methods run: r²SCAN) used 2.5 vCPU-minutes.", "A calculation may also rest on runs that weren't added for it."]}}